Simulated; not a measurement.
{"property": "local vibrational modes of a defect", "host": "In₀.₅Ga₀.₅As, with In and Ga in alternate (001) planes (the real alloy is mostly random)", "formula": "InGaAs2", "defect": "a vacancy of As paired with an interstitial H", "symbol": "v_As–H_i", "charge": "+2", "space_group_of_the_host": "P-4m2", "series": ["Local modes of an interstitial H paired with another defect, in In₀.₅Ga₀.₅As, with In and Ga in alternate (001) planes (the real alloy is mostly random)", "Local modes of v_As–H_i in In₀.₅Ga₀.₅As, with In and Ga in alternate (001) planes (the real alloy is mostly random), by charge", "Local modes of v_As–H_i(+2) across hosts"], "method": "Every value is calculated by DFT, and not measured, in the plane-wave PAW program VASP 6.6.1, and is in the meta-GGA r²SCAN unless it's under another method's name. The cell has 64 sites, on the lattice of r²SCAN in our DFT code, with a shifted 2×2×2 k-mesh, a cutoff of 500 eV and the PAW files As_GW, Ga_d_GW, H_GW and In_d. Its charge has a uniform background, and its forces no correction for that. Each run began with a rough one in PBEsol, from neutral atoms, whose mismatch in charge can set off a BRMIX warning there. The form and spin that it starts from were the lowest at this charge in HSE06, in a search of many sites, shapes and spins in our DFT code, on an earlier build, in which this charge is stable for some Fermi levels. That leaves out states whose carrier spreads into the host's bands. Such a search misses a lower form in about 4% of cases. r²SCAN relaxed that start, and moved the light atom (H#1) by ±0.02 Å along three axes. The other force constants began as the perfect supercell's in r²SCAN, with guessed springs for new bonds. Those that a local mode needs were then calculated, by further moves along it, until at least 95% of it lay along calculated moves. That analysis is by our own code. To compare methods, r²SCAN, the screened hybrid HSE06 and the GGAs PBEsol and RPBE were each set to relax the defect in a cell of 64 sites with one k-point, and to move it there along the highest of those modes, up to three (only the highest of a degenerate set), allowing for a small change in their shape. All keep that one lattice. Each method's own would change its values. A stretch's anharmonic levels solve Schrödinger's equation on r²SCAN's curve along that mode alone. That leaves out its coupling to bends, rotation and the neighbours' own motion, which matters most for H between two atoms or in a strong hydrogen bond. There is no dispersion term, spin–orbit coupling, temperature or zero-point expansion of the lattice.", "lab_check": "For modes of H, r²SCAN passed a check against 43 measured lines, mostly stretches, in Si, Ge, III–V and II–VI compounds and oxides. Taking the anharmonic fundamental where one is given, it was 3.3% off on average and 12% at worst, and its changes between defects in one host were 15% off, with the right sign in all 61 that were over 3%. Ten of those stretches have only a harmonic value, which was 5% too high on average. With the same anharmonic shifts, HSE06 was about 4% off (mostly too high), PBEsol 6% (mostly too low) and RPBE 3%. Over both H and heavier atoms, 45 isotope shifts were 4.6% off. Most of the measured lines were read in abstracts, reviews and tables, and no mode in a gap of the host's bands was among them.", "known_error": "No larger cell was tried in this host. In silicon, a cell of this size with this k-mesh mostly gave wavenumbers up to 3% lower than one of 216 sites, and another structure for H beside Pt or Ag. Harder PAW files at 950 eV changed 115 defects' modes by 0.5% on average and 7% at most. Moving every atom changed three defects' by at most 0.2%. A mode near a band's edge can count as local in one cell and not in another, and one can be missed if it's weakly localised, above all in a gap, or if it lies mostly on a displaced neighbour. Under 1,000 cm⁻¹ HSE06's values, which come from its forces, are now and then rough. ", "definitions": "A local mode here lies outside the perfect crystal's phonon bands (over 1% above their top, or in a gap and 2.5% clear of them), and has at least 30% of its kinetic energy on the light atoms and their neighbours. The defect's other atoms may have modes of their own, which are given apart, and only where they were calculated and lie over 2% above the bands. The point group is that of the atoms within about 3 Å of the defect, to 0.05 Å. Modes that it makes degenerate are given as one, at their mean, since the cell's shape and its k-points can split them, and can lower the point group too. Wavenumbers are harmonic unless they're called anharmonic, and are for each element's commonest isotope. Whether a mode shows in infrared absorption or Raman scattering isn't calculated. A light atom's force constants and own wavenumbers are with every other atom held, along its three principal axes, and aren't lines of a spectrum. Its quartiles are those of the wavenumbers among which its kinetic energy along that axis is shared once all atoms move. Inside the host's bands these are rough, since they rest mostly on the perfect crystal's force constants, and are no sharp lines. A small v is a vacancy.", "notes": ["The perfect host's force constants were partly calculated with the PAW file In_d_GW in place of In_d.", "In the search r²SCAN preferred a somewhat different structure, so in r²SCAN this one may be metastable."], "structure_in_r²SCAN": {"shape": "One H lies between the sites, with 2 In at 2.01 Å. A 4-fold site of As is empty, 1.03 Å from the H.", "point_group": "C2v", "atoms_Å": {"H#1": "0.000 0.000 0.000", "In#2": "-1.904 0.000 0.642", "In#3": "1.907 0.000 0.643"}, "largest_force_left_eV/Å": 0.009}, "electrons_in_r²SCAN": {"net_spin_μB": 0, "least_gap_within_one_spin_at_the_k_point_eV": 1.15, "energies_of_other_net_spins_above_it_unrelaxed_with_64_sites_and_one_k_point_eV": {"2 μB": 1.37}}, "top_of_the_host's_phonon_bands_in_r²SCAN": "267 cm⁻¹, from the force constants of a perfect cell of 216 sites. Those lack the long-range field of the longest longitudinal optical waves, which may lie higher, or in a gap. Without that field a gap among the optical bands can also close, and a mode in it then isn't listed.", "local_modes": [{"r²SCAN_wavenumber_cm⁻¹": 947, "degeneracy": 1, "lies": "254% above the host's phonon bands", "motion": "H#1 moves to and fro between In#2 and In#3, lengthening one distance as it shortens the other: an asymmetric stretch.", "shares_of_its_kinetic_energy": {"H#1": 1.0}, "moves_for_a_longest_of_1": {"H#1": "1.00 0.01 -0.01"}, "changes_of_bonds_with_those_moves": {"H#1–In#2": 0.95, "H#1–In#3": -0.95}, "direction_of_H#1's_move": "90° from the c axis", "isotopes_in_r²SCAN": [{"change": "D in place of H at H#1", "wavenumber_cm⁻¹": 671, "shift_cm⁻¹": -275.8, "ratio_of_H's_to_D's": 1.411}], "anharmonic_in_r²SCAN": {"fundamental_cm⁻¹": "not given, as the stretch pulls on the neighbours too hard for one coordinate to describe it, which makes its harmonic value rough too", "change_in_In#2–H#1_in_Å_and_energy_in_eV": ["-0.455 0.607", "-0.227 0.108", "0.000 0.000", "0.227 0.107", "0.455 0.593"]}, "by_method_with_64_sites_and_one_k_point_cm⁻¹": {"r²SCAN": 936, "HSE06": 925, "PBEsol": 940, "RPBE": 968}, "methods'_range_as_%_of_their_mean": 4.5}, {"r²SCAN_wavenumber_cm⁻¹": 682, "degeneracy": 1, "lies": "155% above the host's phonon bands", "motion": "H#1 moves across its bonds to In#2 and In#3: a bend, or wag.", "shares_of_its_kinetic_energy": {"H#1": 0.99}, "moves_for_a_longest_of_1": {"H#1": "-0.01 0.00 -1.00"}, "changes_of_bonds_with_those_moves": {"H#1–In#2": 0.32, "H#1–In#3": 0.33}, "direction_of_H#1's_move": "0° from the c axis", "isotopes_in_r²SCAN": [{"change": "D in place of H at H#1", "wavenumber_cm⁻¹": 484, "shift_cm⁻¹": -197.3, "ratio_of_H's_to_D's": 1.407}], "by_method_with_64_sites_and_one_k_point_cm⁻¹": {"r²SCAN": 686, "HSE06": 701, "PBEsol": 659, "RPBE": 682}, "methods'_range_as_%_of_their_mean": 6.1}, {"r²SCAN_wavenumber_cm⁻¹": 558, "degeneracy": 1, "lies": "109% above the host's phonon bands", "motion": "H#1 moves across its bonds to In#2 and In#3: a bend, or wag.", "shares_of_its_kinetic_energy": {"H#1": 0.99}, "moves_for_a_longest_of_1": {"H#1": "0.01 -1.00 0.00"}, "direction_of_H#1's_move": "90° from the c axis", "isotopes_in_r²SCAN": [{"change": "D in place of H at H#1", "wavenumber_cm⁻¹": 396, "shift_cm⁻¹": -161.1, "ratio_of_H's_to_D's": 1.407}], "by_method_with_64_sites_and_one_k_point_cm⁻¹": {"r²SCAN": 558, "HSE06": 564, "PBEsol": 526, "RPBE": 515}, "methods'_range_as_%_of_their_mean": 8.9}], "light_atoms_in_r²SCAN": [{"atom": "H#1", "neighbours_Å": {"In#2": 2.01, "In#3": 2.013}, "angle_between_them_°": 143, "principal_axes": [{"axis": "-1.00 -0.01 0.01", "force_constant_eV/Å²": 3.31, "own_wavenumber_cm⁻¹": 945, "quartiles_cm⁻¹": [950, 950, 950]}, {"axis": "0.01 0.00 1.00", "force_constant_eV/Å²": 1.71, "own_wavenumber_cm⁻¹": 679, "quartiles_cm⁻¹": [680, 680, 680]}, {"axis": "-0.01 1.00 0.00", "force_constant_eV/Å²": 1.14, "own_wavenumber_cm⁻¹": 555, "quartiles_cm⁻¹": [560, 560, 560]}], "harmonic_zero_point_energy_saved_by_D_meV": 39}], "bonds_by_method_with_64_sites_and_one_k_point_Å": {"mean from H#1 to In#2 and In#3": {"r²SCAN": 2.013, "HSE06": 2.02, "PBEsol": 2.008, "RPBE": 2.007}}, "host_crystal": {"primitive_cell_Å": ["4.1530 0.0000 0.0000", "0.0000 4.1530 0.0000", "0.0000 0.0000 5.9224"], "supercell_matrices": {"64 sites": [[2, -2, 0], [2, 2, 0], [0, 0, 2]]}}, "run_times": ["r²SCAN relaxation, force constants and local modes, in VASP, in the small cell, on a 2×2×2 k-mesh (64 atoms): 4,443 s on 32 vCPUs (AMD EPYC).", "r²SCAN relaxation and displacements, in VASP, in the small cell (64 atoms): 1,424 s on 16 vCPUs (AMD EPYC).", "HSE06 relaxation and displacements, in VASP, in the small cell (64 atoms): 3,905 s on 32 vCPUs (AMD EPYC).", "PBEsol relaxation and displacements, in VASP, in the small cell (64 atoms): 935 s on 16 vCPUs (Intel Xeon).", "RPBE relaxation and displacements, in VASP, in the small cell (64 atoms): 616 s on 16 vCPUs (Intel Xeon).", "r²SCAN single point at another spin, in VASP, in the small cell (64 atoms): 131 s on 32 vCPUs (Intel Xeon)."]}